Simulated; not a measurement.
{"series": "Paramagnetic pairs with B on a site of Ga in zinc-blende GaAs, at the charge -1", "what_changes": "its partner (a small v is a vacancy)", "about": "These values are gathered from the members' own records, and the series may have further members that aren't given here. A pair of members is compared in the methods that have both. The methods disagree on it if two put it in opposite orders, each by more than any stated margin, and it's otherwise too close to tell if one is within that margin. Signs are counted likewise. A percentage is null where the mean size is within the margin. Agreement between methods doesn't show that they're right.", "quantities": [{"quantity": "the principal hyperfine coupling of ⁷⁵As, for the shell and along the axis where it's largest in HSE06, in MHz", "methods_and_checks": ["These are calculated by DFT in VASP, in HSE06, a dielectric-dependent PBE0, r²SCAN and PBEsol, all at HSE06's static structure, with no spin–orbit coupling. Even in the hybrids, a small isotropic part can be off by tens of per cent or more for that reason, as each record's tests on radicals show. Each cell has one k-point. For the same spin density a coupling goes as 1/S. Against measured couplings, HSE06's median error in size was 7% for nuclei other than transition-metal guests' own, which passed our check, and 39% for those, which missed it: d³ and d⁵ ions were too small, and the d⁷ and d⁸ ions of Co, Ni and Cu too large."], "members": [{"member": "Ga_As, S = 1/2", "HSE06": 158.0, "DD-PBE0": 142.0, "r²SCAN": 162.0, "PBEsol": 134.0}, {"member": "v_Ga, S = 1", "note": "In PBEsol this coupling differs between the one k-point and a mesh by 15% of the larger.", "HSE06": 347.0, "DD-PBE0": 282.0, "r²SCAN": 310.0, "PBEsol": 241.0}], "agreement": {"margin": 1.0, "all methods": {"on_each_member's_sign": {"agree": 2, "disagree": 0}, "on_each_pair's_order": {"agree": 1, "disagree": 0}}, "DD-PBE0 against HSE06": {"on_each_member's_sign": {"agree": 2, "disagree": 0}, "on_each_pair's_order": {"agree": 1, "disagree": 0}, "mean_difference": -40.5, "mean_absolute_difference_as_percent_of_the_mean_size": 16.0, "mean_absolute_difference_in_changes_between_members_as_percent_of_their_mean_size": 25.9}, "r²SCAN against HSE06": {"on_each_member's_sign": {"agree": 2, "disagree": 0}, "on_each_pair's_order": {"agree": 1, "disagree": 0}, "mean_difference": -16.5, "mean_absolute_difference_as_percent_of_the_mean_size": 8.1, "mean_absolute_difference_in_changes_between_members_as_percent_of_their_mean_size": 21.7}, "PBEsol against HSE06": {"on_each_member's_sign": {"agree": 2, "disagree": 0}, "on_each_pair's_order": {"agree": 1, "disagree": 0}, "mean_difference": -65.0, "mean_absolute_difference_as_percent_of_the_mean_size": 25.7, "mean_absolute_difference_in_changes_between_members_as_percent_of_their_mean_size": 43.4}}}, {"quantity": "the principal hyperfine coupling of ⁶⁹Ga, for the shell and along the axis where it's largest in HSE06, in MHz", "methods_and_checks": ["These are calculated by DFT in VASP, in HSE06, a dielectric-dependent PBE0, r²SCAN and PBEsol, all at HSE06's static structure, with no spin–orbit coupling. Even in the hybrids, a small isotropic part can be off by tens of per cent or more for that reason, as each record's tests on radicals show. Each cell has one k-point. For the same spin density a coupling goes as 1/S. Against measured couplings, HSE06's median error in size was 7% for nuclei other than transition-metal guests' own, which passed our check, and 39% for those, which missed it: d³ and d⁵ ions were too small, and the d⁷ and d⁸ ions of Co, Ni and Cu too large."], "members": [{"member": "Ga_As, S = 1/2", "HSE06": 630.0, "DD-PBE0": 548.0, "r²SCAN": 565.0, "PBEsol": 483.0}, {"member": "v_Ga, S = 1", "note": "In PBEsol this coupling differs between the one k-point and a mesh by 14% of the larger.", "HSE06": -21.4, "DD-PBE0": -12.4, "r²SCAN": -14.2, "PBEsol": -5.28}], "agreement": {"margin": 1.0, "all methods": {"on_each_member's_sign": {"agree": 2, "disagree": 0}, "on_each_pair's_order": {"agree": 1, "disagree": 0}}, "DD-PBE0 against HSE06": {"on_each_member's_sign": {"agree": 2, "disagree": 0}, "on_each_pair's_order": {"agree": 1, "disagree": 0}, "mean_difference": -36.5, "mean_absolute_difference_as_percent_of_the_mean_size": 14.0, "mean_absolute_difference_in_changes_between_members_as_percent_of_their_mean_size": 14.0}, "r²SCAN against HSE06": {"on_each_member's_sign": {"agree": 2, "disagree": 0}, "on_each_pair's_order": {"agree": 1, "disagree": 0}, "mean_difference": -28.9, "mean_absolute_difference_as_percent_of_the_mean_size": 11.1, "mean_absolute_difference_in_changes_between_members_as_percent_of_their_mean_size": 11.1}, "PBEsol against HSE06": {"on_each_member's_sign": {"agree": 2, "disagree": 0}, "on_each_pair's_order": {"agree": 1, "disagree": 0}, "mean_difference": -65.4, "mean_absolute_difference_as_percent_of_the_mean_size": 25.0, "mean_absolute_difference_in_changes_between_members_as_percent_of_their_mean_size": 25.0}}}]}